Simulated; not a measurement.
{"formula": "V3Fe", "space_group": "P4/mmm", "property": "magnetocrystalline anisotropy and orbital moments", "method": {"name": "r²SCAN with spin–orbit coupling, in the projected form, by second variation, summed by tetrahedra", "program": "dft", "known_error": "On 20 ferromagnetic metals in our tests, given their measured structures and orders, it had the measured easy direction for 16 and the anisotropy constant within a factor of two for 10, but another order can reverse its sign. r²SCAN has no unique form for spins that can tilt. On 60 random magnets with small cells, in the DFT code but with smearing, older PAW data and coarser k-meshes, the spin–orbit part in its multicollinear form, which we trust less, differed from the projected form's by a median of 21%, and had the other sign for 6. In the projected form, second variation came within 10% of self-consistent runs for 56 of the 58 of those that had both."}, "notes": ["The anisotropy is for 0 K, and includes the dipolar energy. We haven't tested the orbital moments against measurements.", "The remaining notes are on the crystal's structure and ground state.", "r²SCAN can give a metal moments that are too large, or that the real one lacks, and can choose the wrong order."], "values": {"anisotropy_constant_MJ_per_m3": -0.022, "anisotropy_energy_meV_per_magnetic_atom": -0.0023, "easy_plane_at_right_angles_to": "c", "direction_is_clear_of_the_k_point_error": true, "orbital_moments_μB": {"spins along c": {"V2": -0.019, "Fe": 0.036}, "spins along a": {"V2": -0.018, "Fe": 0.035}}}, "structure": {"cell": {"a": 2.941, "c": 5.892}, "sites": [["V", "1a", 0, 0, 0], ["V", "2h", 0.5, 0.5, 0.2543], ["Fe", "1b", 0, 0, 0.5]], "relaxed_in": "r²SCAN", "starting_structure": "a guess, made by putting other elements into another crystal's structure, and relaxing or resizing it with learned potentials"}, "ground_state": {"method": "r²SCAN", "program": "dft", "energy_above_hull_meV_per_atom": 0, "magnetic_order": "ferrimagnetic"}, "notes_on_the_results": {"notes": ["In the calculated order, spins are opposed in all of the Fe–V2 pairs at 2.53 Å and in none of the V2–V2 pairs at 2.89 Å. An element's sites are numbered as they come in the structure. The real crystal's pattern can be another.", "Spin–orbit coupling is added to the collinear state by second variation. In r²SCAN the spin moments within atomic spheres are V1 0.40, V2 −0.90, Fe 2.05 μB. The magnetic atoms are taken to be those of V2 and Fe.", "The spins lie in the plane at right angles to c. Along c they cost 0.0023 meV per magnetic atom more, so K = −0.0221 MJ/m³, to within about 0.0060 from the k-points and how they are summed.", "In meV per magnetic atom, the energy along a less that along c is made of +0.0021 from spin–orbit coupling in second variation with smearing, −0.0013 from removing the smearing and −0.0031 from the dipolar fields between the atoms (without a sample's shape). Half the change in each element's spin–orbit energy is V +0.0058, Fe −0.0035. That splits what two elements cause together equally between them, and would add up to the first part if second order were exact. The shares leave out what removing the smearing adds, so they are at best a rough guide to which element causes the anisotropy.", "Orbital moments are means over a site's atoms, projected on orthogonalised (Löwdin) atomic orbitals, in second variation, and positive where parallel to the atom's spin.", "The dipolar part is summed over the spin density of the run without spin–orbit coupling. It leaves out each atom's field on itself, taking an atom to be all the points that lie nearest to it. With touching spheres as the atoms, it would be −0.0025 meV per magnetic atom, in place of −0.0031.", "In its projected form, r²SCAN sees the spin density only along the direction that is being tested, so a tilt of the spins away from that direction has no exchange field.", "The finest k-mesh has 9,464 points. The directions' energies are summed on it by tetrahedra, which have no smearing but converge more slowly with the k-mesh. The density, the spin and orbital moments and the elements' shares have a Gaussian smearing of 0.1 eV. The PAW data and the cutoff, of 561 eV, are the defaults of the DFT code."]}, "run_times": {"this_property": ["r²SCAN single point (4 atoms, 1,183 k-points, spin-polarised): 12 s on 4 vCPUs (Intel Xeon).", "NumPy and SciPy, dipolar sum over the spin density: 1 s on 4 vCPUs (Intel Xeon).", "r²SCAN single point with force-theorem magnetic anisotropy, continued from the converged state (4 atoms, 1,183 k-points, 9,464-point k-mesh for the non-self-consistent bands, spin-polarised): 96 s on 4 vCPUs (Intel Xeon).", "Together these used 7.3 vCPU-minutes."]}}